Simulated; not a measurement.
{"material": "I-42m Cu₂WS₄(001) on Fm-3m TbN(100)", "family": "junctions of semiconductors and insulators", "design": {"substrate": "TbN", "film": "Cu2WS4", "fit": 1}, "method": "One abrupt interface between two stoichiometric slabs in vacuum, at 0 K, with the film strained to the substrate. Each crystal was relaxed beforehand in r²SCAN+rVV10 in VASP. The learned potential PET-MAD ranked its faces and endings, and with D3 chose the arrangement, and but for a ferromagnet set the film's thinning and inner displacements and each slab's far face, which DFT holds as they are. r²SCAN+rVV10 in our DFT code (PAW, 480 eV, dipole correction) relaxed up to 6 Å on each side of the interface, and the same atoms of each slab alone, for up to three pairs of endings. The values are those of the pair with the highest work of separation less what its two cuts cost in the potential. Band edges are those of the unstrained bulk crystals in HSE06, plus any spin–orbit shift from r²SCAN in VASP, lined up by the atoms' potentials in each slab's middle, and followed to the interface along any field there.", "check_against_measurements": {"summary": "The valence offsets were compared with published measurements on 103 pairs, whatever face was measured, and the conduction offsets on 40, many of them derived from measured gaps. They were 0.91 and 0.93 eV off (root mean square). Half of the valence offsets were within 0.38 eV, but 19 missed by over 1 eV, and the worst by 3.9 eV. Sorted afterwards, those with a face that is said to be made neutral by a partly filled plane, or with a warning of a field, did no better than predicting no change, and those with a gap of over 6 eV were about 1.2 eV off. The work and the dipole are unchecked. About a fifth of the library was added after this comparison: most of its magnets, ordered alloys and semimetals, every crystal of over 24 atoms, and those with Pr, Nd or a noble gas.", "properties": {"valence offset": {"bar": "missed, with a mean error in a change of 0.92 eV, against a bar of 0.35 and 1.76 for predicting no change", "least_change_taken_as_resolved": "0.95 eV"}, "conduction offset": {"bar": "missed, with a mean error in a change of 0.70 eV, against a bar of 0.35 and 1.42 for predicting no change", "least_change_taken_as_resolved": "0.95 eV"}}}, "known_limit": "Where our DFT code holds a lanthanide's 4f shell in the core, it uses pslibrary's PAW files with an added f projector. That projector was set by agreement with VASP, so a repeat in VASP isn't wholly independent. Our DFT code often warns that a k-mesh, which is shifted off Γ, lacks the crystal's symmetry. For 107 bulk crystals with that warning, the HSE06 gaps were within 0.1 eV of VASP's. Its effect on the slabs is untested.", "warnings": ["The 4f electrons of Tb are held in the core, as for a trivalent atom.", "Nothing tests whether the two crystals would react, or whether this interface could be grown. Other faces, endings or oxygen contents can give very different values."], "substrate": {"formula": "TbN", "space_group": "Fm-3m", "lattice_lengths_A": [4.916, 4.916, 4.916], "face": "(100)", "cells_in_the_ending": 1, "outer_planes_before_relaxing": "TbN, TbN at 2.5 Å", "hse06_gap_eV": 0.73, "spin_orbit_coupling_included": true, "bare_ionisation_energy_eV": 3.82, "bare_electron_affinity_eV": 3.09}, "film": {"formula": "Cu2WS4", "space_group": "I-42m", "lattice_lengths_A": [5.397, 5.397, 10.104], "face": "(001)", "cells_in_the_ending": 1, "outer_planes_before_relaxing": "S₂, Cu₂W at 1.3 Å, S₂ at 2.6 Å", "hse06_gap_eV": 2.3, "spin_orbit_coupling_included": true, "bare_ionisation_energy_eV": 6.29, "bare_electron_affinity_eV": 3.99}, "fit": "2 cells of Cu₂WS₄(001) on 5 of TbN(100), with [110] along [01-3], in 60.4 Å² and 146 atoms; the film is strained by +1.8% and +1.8% in the plane and −2.0% along its normal", "values": {"valence_offset_eV": -1.63, "conduction_offset_eV": -0.06, "work_of_separation_J_per_m2": 0.5, "shortest_distance_across_A": 3.08, "interface_dipole_eV": 0.84, "alignment": "between types I and II, as the two conduction edges are nearly level"}, "standard_errors": {}, "definitions": {"valence_offset_eV": "The film's valence edge less the substrate's.", "conduction_offset_eV": "The film's conduction edge less the substrate's.", "work_of_separation_J_per_m2": "The energy to part the interface into two relaxed slabs, with the film still strained.", "shortest_distance_across_A": "The shortest distance between an atom of the substrate and one of the film.", "interface_dipole_eV": "How far joining raises the film's levels against the substrate's, from where a common vacuum level puts them."}, "search": ["the learned potential PET-MAD, with D3's dispersion, relaxed 32 placings, and has a work of separation of 0.81 J/m² for this one", "TbN ends, before relaxing and in one cell of its face, in TbN, TbN at 2.5 Å", "Cu₂WS₄ ends, before relaxing and in one cell of its face, in S₂, Cu₂W at 1.3 Å, S₂ at 2.6 Å", "the potential has no spin, and was given Y in place of Tb"], "other_endings": [], "bonding": "shortest distance across 3.08 Å (S–Tb, the film's atom first); contacts within 1.17 times their covalent radii and 0.7 Å of both atoms' shortest: S–Tb 6.6 per nm² at 3.08–3.18 Å", "structure": {"cell_A": [[3.476, 6.952, 0.0], [-6.952, 3.476, 0.0], [0.0, 0.0, 53.76]], "symbols": "Tb N Tb N Tb N Tb N Tb N Tb N Tb N Tb N Tb N Tb N Tb N Tb N Tb N Tb N Tb N Tb N Tb N Tb N Tb N Tb N Tb N Tb N Tb N Tb N Tb N Tb N Tb N Tb N Tb N Tb N Tb N Tb N Tb N Tb N Tb N Tb N Tb N Tb N Tb N Tb N Tb N Tb N Tb N Tb N Tb N S S Cu Cu W S S S S Cu Cu W S S S S Cu Cu W S S S S Cu Cu W S S S S Cu Cu W S S S S Cu Cu W S S S S Cu Cu W S S S S Cu Cu W S S", "substrate_atoms": 90, "positions_from_the_learned_potential_A": [[-3.48, 3.47, 6.92], [-1.74, 5.21, 6.96], [-1.73, 5.21, 9.29], [-3.48, 3.47, 9.28], [-0.0, 6.95, 11.74], [-1.74, 5.21, 11.74], [-1.74, 5.21, 14.2], [-3.48, 6.95, 14.2], [-3.48, 3.48, 16.65], [-1.74, 5.21, 16.65], [-1.74, 5.21, 19.11], [-0.0, 3.48, 19.11], [-3.48, 3.48, 21.57], [-1.74, 5.21, 21.57], [-1.74, 5.21, 24.03], [-3.48, 3.48, 24.01], [-3.48, 3.47, 26.46], [-1.72, 5.18, 26.32], [-3.48, 6.95, 6.92], [-1.74, 8.69, 6.96], [-1.73, 8.69, 9.29], [-3.48, 6.95, 9.28], [-3.48, 3.48, 11.74], [-1.74, 8.69, 11.74], [-1.74, 8.69, 14.2], [0.0, 0.0, 14.2], [-3.48, 6.95, 16.65], [-1.74, 8.69, 16.65], [-1.74, 8.69, 19.11], [-0.0, 6.95, 19.11], [-3.48, 6.95, 21.57], [-1.74, 8.69, 21.57], [-1.74, 8.69, 24.02], [-3.48, 6.95, 24.01], [-3.47, 6.96, 26.46], [-1.76, 8.67, 26.3], [-3.48, 10.43, 6.92], [-5.22, 5.21, 6.96], [-5.21, 5.21, 9.29], [3.47, 6.95, 9.28], [-3.48, 6.95, 11.74], [-5.21, 5.21, 11.74], [-5.21, 5.21, 14.2], [-0.0, 3.48, 14.2], [0.0, 0.0, 16.65], [-5.21, 5.21, 16.65], [-5.21, 5.21, 19.11], [-3.48, 3.48, 19.11], [0.0, 0.0, 21.57], [-5.21, 5.21, 21.57], [-5.21, 5.22, 24.04], [-0.0, 0.01, 24.02], [-3.47, 10.43, 26.46], [-5.21, 5.22, 26.34], [-0.0, 3.47, 6.92], [1.73, 5.21, 6.96], [1.74, 5.21, 9.29], [-0.01, 3.47, 9.28], [3.48, 6.95, 11.74], [1.74, 5.21, 11.74], [1.74, 5.21, 14.2], [0.0, 6.95, 14.2], [-0.0, 3.48, 16.65], [1.74, 5.21, 16.65], [1.74, 5.21, 19.11], [-3.48, 6.95, 19.11], [-0.0, 3.48, 21.57], [1.74, 5.21, 21.57], [1.74, 5.21, 24.03], [0.0, 3.48, 24.01], [-0.0, 3.47, 26.49], [1.77, 5.25, 26.32], [-0.0, 6.95, 6.92], [-1.74, 1.73, 6.96], [-1.73, 1.74, 9.29], [-0.01, 6.95, 9.28], [-0.0, 3.48, 11.74], [-1.74, 1.74, 11.74], [-1.74, 1.74, 14.2], [-3.48, 3.48, 14.2], [-0.0, 6.95, 16.65], [-1.74, 1.74, 16.65], [-1.74, 1.74, 19.11], [3.48, 6.95, 19.11], [-0.0, 6.95, 21.57], [-1.74, 1.74, 21.57], [-1.73, 1.74, 24.03], [-0.0, 6.95, 24.02], [0.0, 6.95, 26.43], [-1.77, 1.75, 26.31], [-3.53, 8.92, 46.84], [0.13, 7.09, 46.83], [-2.56, 1.93, 45.56], [-0.83, 5.4, 45.55], [1.78, 6.27, 45.57], [-0.88, 0.96, 44.29], [0.96, 4.63, 44.3], [-0.05, 7.18, 41.82], [-3.34, 8.83, 41.81], [-0.82, 5.4, 40.55], [-2.56, 1.92, 40.55], [-1.69, 8.01, 40.55], [0.87, 4.44, 39.29], [-0.78, 1.15, 39.28], [-3.53, 8.92, 36.87], [0.14, 7.09, 36.86], [-2.56, 1.93, 35.6], [-0.82, 5.4, 35.6], [1.78, 6.27, 35.6], [-0.87, 0.97, 34.34], [0.96, 4.63, 34.33], [-0.08, 7.15, 31.89], [-3.33, 8.84, 31.9], [-0.86, 5.38, 30.62], [-2.55, 1.88, 30.66], [-1.69, 8.02, 30.64], [0.82, 4.43, 29.3], [-0.77, 1.08, 29.38], [-1.79, 3.71, 46.84], [-5.08, 5.35, 46.83], [-4.3, 7.14, 45.56], [-6.04, 3.66, 45.55], [-3.44, 4.53, 45.57], [-2.62, 6.17, 44.29], [-4.26, 2.89, 44.3], [-5.27, 5.45, 41.82], [-1.6, 3.62, 41.81], [-6.04, 3.66, 40.55], [-4.3, 7.13, 40.55], [0.04, 2.8, 40.55], [-4.34, 2.7, 39.29], [-2.52, 6.36, 39.28], [-1.79, 3.71, 36.87], [-5.08, 5.35, 36.86], [-4.3, 7.14, 35.6], [-6.04, 3.66, 35.6], [-3.43, 4.53, 35.6], [-2.6, 6.18, 34.34], [-4.25, 2.89, 34.33], [-5.26, 5.49, 31.91], [-1.61, 3.6, 31.9], [-6.01, 3.68, 30.68], [-4.32, 7.17, 30.62], [0.03, 2.77, 30.65], [-4.3, 2.73, 29.39], [-2.54, 6.39, 29.32]], "relaxed_positions_A": [[-3.48, 3.47, 6.92], [-1.74, 5.21, 6.96], [-1.73, 5.21, 9.29], [-3.48, 3.47, 9.28], [0.0, 6.95, 11.74], [-1.74, 5.21, 11.74], [-1.74, 5.21, 14.2], [-3.48, 6.95, 14.2], [-3.48, 3.48, 16.65], [-1.74, 5.21, 16.65], [-1.74, 5.21, 19.11], [0.0, 3.48, 19.11], [-3.48, 3.48, 21.57], [-1.74, 5.21, 21.57], [-1.74, 5.21, 24.03], [-3.48, 3.48, 24.05], [-3.48, 3.47, 26.44], [-1.73, 5.19, 26.36], [-3.48, 6.95, 6.92], [-1.74, 8.69, 6.96], [-1.73, 8.69, 9.29], [-3.48, 6.95, 9.28], [-3.48, 3.48, 11.74], [-1.74, 8.69, 11.74], [-1.74, 8.69, 14.2], [0.0, 0.0, 14.2], [-3.48, 6.95, 16.65], [-1.74, 8.69, 16.65], [-1.74, 8.69, 19.11], [0.0, 6.95, 19.11], [-3.48, 6.95, 21.57], [-1.74, 8.69, 21.57], [-1.74, 8.69, 24.03], [-3.48, 6.95, 24.05], [-3.48, 6.95, 26.44], [-1.76, 8.68, 26.34], [-3.48, 10.43, 6.92], [-5.22, 5.21, 6.96], [-5.21, 5.21, 9.29], [3.47, 6.95, 9.28], [-3.48, 6.95, 11.74], [-5.21, 5.21, 11.74], [-5.21, 5.21, 14.2], [0.0, 3.48, 14.2], [0.0, 0.0, 16.65], [-5.21, 5.21, 16.65], [-5.21, 5.21, 19.11], [-3.48, 3.48, 19.11], [0.0, 0.0, 21.57], [-5.21, 5.21, 21.57], [-5.22, 5.21, 24.04], [-0.0, 0.0, 24.05], [-3.48, 10.43, 26.45], [-5.21, 5.22, 26.37], [-0.0, 3.47, 6.92], [1.73, 5.21, 6.96], [1.74, 5.21, 9.29], [-0.01, 3.47, 9.28], [3.48, 6.95, 11.74], [1.74, 5.21, 11.74], [1.74, 5.21, 14.2], [0.0, 6.95, 14.2], [0.0, 3.48, 16.65], [1.74, 5.21, 16.65], [1.74, 5.21, 19.11], [-3.48, 6.95, 19.11], [0.0, 3.48, 21.57], [1.74, 5.21, 21.57], [1.74, 5.21, 24.03], [0.0, 3.48, 24.05], [-0.0, 3.48, 26.46], [1.75, 5.23, 26.35], [-0.0, 6.95, 6.92], [-1.74, 1.73, 6.96], [-1.73, 1.74, 9.29], [-0.01, 6.95, 9.28], [0.0, 3.48, 11.74], [-1.74, 1.74, 11.74], [-1.74, 1.74, 14.2], [-3.48, 3.48, 14.2], [0.0, 6.95, 16.65], [-1.74, 1.74, 16.65], [-1.74, 1.74, 19.11], [3.48, 6.95, 19.11], [0.0, 6.95, 21.57], [-1.74, 1.74, 21.57], [-1.74, 1.74, 24.03], [-0.0, 6.95, 24.06], [-0.01, 6.95, 26.43], [-1.77, 1.74, 26.35], [-3.51, 8.92, 46.83], [0.15, 7.09, 46.83], [-2.55, 1.93, 45.55], [-0.81, 5.4, 45.55], [1.79, 6.27, 45.56], [-0.86, 0.96, 44.29], [0.97, 4.62, 44.29], [-0.04, 7.18, 41.81], [-3.32, 8.83, 41.81], [-0.81, 5.4, 40.55], [-2.55, 1.92, 40.55], [-1.68, 8.01, 40.54], [0.89, 4.44, 39.28], [-0.76, 1.15, 39.28], [-3.51, 8.92, 36.86], [0.15, 7.09, 36.86], [-2.55, 1.93, 35.59], [-0.81, 5.39, 35.6], [1.8, 6.27, 35.59], [-0.85, 0.96, 34.33], [0.98, 4.62, 34.33], [-0.02, 7.14, 31.88], [-3.34, 8.86, 31.9], [-0.83, 5.39, 30.58], [-2.53, 1.88, 30.6], [-1.68, 8.02, 30.67], [0.87, 4.43, 29.31], [-0.73, 1.13, 29.32], [-1.78, 3.71, 46.83], [-5.06, 5.35, 46.83], [-4.28, 7.14, 45.55], [-6.03, 3.66, 45.55], [-3.42, 4.53, 45.56], [-2.6, 6.17, 44.29], [-4.24, 2.89, 44.29], [-5.25, 5.44, 41.81], [-1.58, 3.61, 41.81], [-6.02, 3.66, 40.55], [-4.28, 7.13, 40.55], [0.06, 2.79, 40.54], [-4.33, 2.7, 39.28], [-2.5, 6.36, 39.28], [-1.78, 3.71, 36.86], [-5.06, 5.35, 36.86], [-4.28, 7.14, 35.59], [-6.02, 3.66, 35.6], [-3.42, 4.53, 35.59], [-2.59, 6.18, 34.33], [-4.24, 2.89, 34.33], [-5.22, 5.47, 31.89], [-1.6, 3.6, 31.86], [-6.0, 3.67, 30.64], [-4.29, 7.17, 30.61], [0.06, 2.78, 30.63], [-4.33, 2.67, 29.34], [-2.49, 6.42, 29.31]], "largest_force_eV_per_A": 0.03}, "notes_on_the_results": {"warnings": ["In the slab of Cu₂WS₄, the elements' potentials have shifted from the bulk's by amounts that differ by 0.26 eV, and their mean places its edges."]}, "run_times": ["structure search with the learned potential PET-MAD and D3 (146 atoms): 117 s on 16 vCPUs (Intel Xeon).", "r²SCAN+rVV10 potentials and edges of a bulk crystal in our DFT code, 2 runs (2 to 7 atoms): 4 to 9 s each on 16 vCPUs (AMD EPYC).", "HSE06 band edges of a bulk crystal in our DFT code (2 atoms): 8 s on 16 vCPUs (AMD EPYC).", "HSE06 band edges of a bulk crystal in our DFT code (7 atoms): 12 s on 16 vCPUs (AMD EPYC).", "r²SCAN+rVV10 relaxation of a slab in our DFT code, 3 runs (56 to 146 atoms): 27 to 524 s each on 16 vCPUs (AMD EPYC, Intel Xeon).", "r²SCAN+rVV10 single point of a slab in our DFT code, 3 runs (56 to 146 atoms): 48 to 450 s each on 16 vCPUs (AMD EPYC, Intel Xeon)."]}